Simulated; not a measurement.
{"formula": "ZnPtTeO6", "space_group": "P4_2nm", "property": "phonon spectrum", "method": {"name": "harmonic phonons by finite displacements in r²SCAN", "program": "The DFT code for the forces and phonopy 4.13 for the interpolation, with our own scripts for the force constants and sums", "known_error": "In our tests of r²SCAN on insulators without moments, the highest optical frequency at Γ, without any longitudinal shift, was typically 1.3% from the measured one (91 crystals) and the entropy at 298 K 1.2% (62), with nine in ten within about 6 and 4%, but one soft polar mode was 30% too low."}, "notes": ["The force constants are from frozen waves at 6 distinct wavevectors, on a superlattice that is at least 9 Å across.", "The LO–TO splitting is from Born charges and ε∞ found by perturbation theory with r²SCAN.", "The optical frequencies at Γ are without the shift of the longitudinal modes.", "On a superlattice under 10 Å across the displacements may be off by 5% or more, since it has few of the long waves on which they rest.", "The sums over the modes are given whether or not the crystal survives to each temperature, and leave out anharmonicity and thermal expansion.", "An instability between the calculated wavevectors could be missed, as could a weak one to a uniform strain.", "The Debye temperature is that of a Debye spectrum with the same mean frequency, and can lie far from the usual one, which rests on the sound waves.", "The dispersion's lines are in the reciprocal axes of the conventional cell, and run from Γ up to the wave that doubles the primitive cell. A point with * is interpolated, which is least sure for the lowest branches, and can make a real mode imaginary. At ζ = 0 the longitudinal modes have their shift for that direction. On a superlattice under 10 Å across, a low mode with * can be off by half or more, as one was in our test of HfVGe.", "The values leave out spin–orbit coupling.", "The remaining notes are on the crystal's structure and ground state.", "The gap of an oxide of Zn, Cd, In or tetravalent Sn in r²SCAN is often half the real one."], "caution": "The crystal's structure or ground state is in some doubt; see the notes after the results.", "structure": {"cell": {"a": 4.613, "c": 9.292}, "sites": [["Zn", "2a", 0, 0, 0], ["Pt", "2a", 0, 0, 0.3327], ["Te", "2a", 0, 0, 0.6683], ["O", "4c", 0.1882, 0.1882, 0.5041], ["O", "4c", 0.1928, 0.1928, 0.8275], ["O", "4c", 0.2003, 0.2003, 0.1671]], "relaxed_in": "r²SCAN", "starting_structure": "a guess, made by putting other elements into another crystal's structure, and relaxing or resizing it with learned potentials"}, "values": {"has_imaginary_modes": false, "highest_frequency_cm-1": 788, "optical_frequencies_at_gamma_cm-1": [83, 107, 107, 119, 119, 168, 171, 177, 177, 220, 220, 225, 244, 244, 251, 255, 258, 258, 263, 276, 276, 285, 298, 305, 305, 342, 344, 472, 472, 518, 529, 529, 538, 546, 546, 556, 571, 571, 578, 585, 614, 626, 626, 646, 646, 665, 677, 713, 722, 771, 772], "highest_longitudinal_frequency_at_gamma_cm-1": 774, "frequencies_at_zone_boundary_cm-1": {"Z": [57, 57, 64, 64, 128, 128, 129, 129, 140, 140, 171, 171, 213, 213, 226, 226, 240, 240, 252, 252, 273, 273, 275, 275, 302, 302, 312, 312, 343, 343, 468, 468, 529, 529, 548, 548, 549, 549, 569, 569, 582, 582, 618, 618, 626, 626, 646, 646, 678, 678, 719, 719, 773, 773], "M": [93, 93, 107, 107, 129, 129, 142, 142, 174, 174, 188, 188, 196, 196, 226, 226, 231, 231, 245, 245, 272, 272, 275, 275, 276, 276, 323, 323, 340, 340, 479, 479, 534, 534, 534, 534, 548, 548, 552, 552, 566, 566, 574, 574, 629, 629, 645, 645, 693, 693, 722, 722, 773, 773], "A": [101, 101, 109, 109, 126, 126, 161, 164, 174, 174, 190, 198, 199, 201, 212, 212, 213, 213, 226, 239, 266, 266, 266, 277, 295, 298, 314, 314, 357, 357, 475, 475, 518, 532, 532, 537, 549, 553, 554, 554, 569, 571, 571, 573, 628, 628, 645, 645, 680, 707, 720, 723, 772, 774], "R": [113, 113, 134, 134, 141, 141, 146, 146, 163, 163, 170, 170, 196, 196, 216, 216, 227, 227, 235, 235, 263, 263, 273, 273, 298, 298, 332, 332, 337, 337, 485, 485, 504, 504, 537, 537, 548, 548, 555, 555, 573, 573, 628, 628, 653, 653, 679, 679, 716, 716, 725, 725, 737, 737], "X": [113, 113, 127, 127, 137, 137, 154, 154, 160, 160, 167, 167, 187, 187, 211, 211, 232, 232, 256, 256, 265, 265, 277, 277, 287, 287, 317, 317, 348, 348, 483, 483, 509, 509, 530, 530, 545, 545, 559, 559, 572, 572, 631, 631, 652, 652, 679, 679, 716, 716, 724, 724, 740, 740]}, "dispersion_cm-1": {"(ζ, 0, 0)": {"ζ = 0": [0, 0, 0, 83, 107, 107, 119, 120, 168, 171, 177, 185, 220, 224, 225, 244, 244, 251, 255, 258, 260, 263, 276, 277, 285, 298, 305, 333, 342, 344, 472, 472, 518, 529, 530, 538, 546, 546, 556, 571, 578, 585, 601, 614, 626, 638, 646, 665, 677, 713, 722, 724, 771, 772], "ζ = 1/4*": [60, 80, 94, 114, 120, 125, 128, 140, 152, 168, 172, 175, 203, 216, 221, 234, 237, 246, 250, 256, 263, 270, 271, 283, 286, 296, 296, 336, 340, 346, 478, 486, 503, 519, 532, 533, 537, 545, 564, 571, 572, 586, 622, 622, 640, 647, 656, 664, 678, 714, 723, 727, 763, 764], "ζ = 1/2": [113, 113, 127, 127, 137, 137, 154, 154, 160, 160, 167, 167, 187, 187, 211, 211, 232, 232, 256, 256, 265, 265, 277, 277, 287, 287, 317, 317, 348, 348, 483, 483, 509, 509, 530, 530, 545, 545, 559, 559, 572, 572, 631, 631, 652, 652, 679, 679, 716, 716, 724, 724, 740, 740]}, "(ζ, ζ, 0)": {"ζ = 0": [0, 0, 0, 83, 107, 107, 119, 120, 168, 171, 177, 185, 220, 224, 225, 244, 244, 251, 255, 258, 260, 263, 276, 277, 285, 298, 305, 333, 342, 344, 472, 472, 518, 529, 530, 538, 546, 546, 556, 571, 578, 585, 601, 614, 626, 638, 646, 665, 677, 713, 722, 724, 771, 772], "ζ = 1/4*": [63, 84, 108, 127, 131, 137, 143, 151, 156, 164, 173, 185, 185, 193, 222, 230, 240, 243, 249, 255, 260, 264, 270, 282, 294, 297, 297, 333, 340, 346, 476, 496, 508, 517, 531, 533, 539, 548, 556, 560, 573, 585, 588, 627, 640, 645, 651, 681, 684, 704, 717, 721, 748, 788], "ζ = 1/2": [93, 93, 107, 107, 129, 129, 142, 142, 174, 174, 188, 188, 196, 196, 226, 226, 231, 231, 245, 245, 272, 272, 275, 275, 276, 276, 323, 323, 340, 340, 479, 479, 534, 534, 534, 534, 548, 548, 552, 552, 566, 566, 574, 574, 629, 629, 645, 645, 693, 693, 722, 722, 773, 773]}, "(0, 0, ζ)": {"ζ = 0": [0, 0, 0, 83, 107, 107, 119, 119, 168, 171, 177, 177, 220, 220, 225, 244, 244, 255, 258, 258, 259, 263, 276, 276, 285, 298, 305, 305, 342, 344, 472, 472, 529, 529, 538, 546, 546, 556, 571, 571, 578, 585, 614, 625, 626, 626, 646, 646, 677, 680, 715, 722, 771, 774], "ζ = 1/4*": [30, 30, 66, 88, 88, 98, 132, 132, 158, 170, 174, 174, 201, 223, 223, 241, 241, 242, 255, 255, 261, 275, 275, 282, 284, 303, 309, 309, 342, 343, 470, 470, 529, 529, 541, 547, 547, 553, 570, 570, 579, 584, 615, 623, 626, 626, 646, 646, 677, 679, 716, 721, 772, 773], "ζ = 1/2": [57, 57, 64, 64, 128, 128, 129, 129, 140, 140, 171, 171, 213, 213, 226, 226, 240, 240, 252, 252, 273, 273, 275, 275, 302, 302, 312, 312, 343, 343, 468, 468, 529, 529, 548, 548, 549, 549, 569, 569, 582, 582, 618, 618, 626, 626, 646, 646, 678, 678, 719, 719, 773, 773]}}, "density_of_states": {"bin_width_cm-1": 40, "percent_of_modes": [0, 1, 5, 9, 9, 9, 10, 6, 6, 0, 0, 2, 5, 10, 7, 5, 6, 4, 4, 2]}, "mean_frequency_cm-1": 390, "mean_frequency_by_element_cm-1": {"Zn": 195, "Pt": 203, "Te": 249, "O": 477}, "debye_temperature_of_the_mean_frequency_K": 747, "widest_gap_cm-1": 111, "branch_groups": [{"branches": 30, "range_cm-1": [0, 357], "kinetic_energy_percent": {"O": 44, "Zn": 20, "Pt": 19, "Te": 18}}, {"branches": 24, "range_cm-1": [468, 788], "kinetic_energy_percent": {"O": 95}}], "zero_point_energy_meV_per_atom": 72.5, "vibrational_free_energy_meV_per_atom": {"50 K": 72, "100 K": 71, "200 K": 63, "298 K": 49, "600 K": -31, "1000 K": -192}, "vibrational_entropy_J_per_K_mol_atoms": {"50 K": 0.8, "100 K": 3.9, "200 K": 11.2, "298 K": 17.6, "600 K": 32.2, "1000 K": 44.3}, "isochoric_heat_capacity_J_per_K_mol_atoms": {"50 K": 2.2, "100 K": 7.1, "200 K": 14.1, "298 K": 18.3, "600 K": 22.8, "1000 K": 24.1}, "isochoric_specific_heat_at_298_K_J_per_g_K": 0.34, "mean_on_site_force_constant_N_per_m": {"Zn": 175, "Pt": 657, "Te": 612, "O": 249}, "rms_displacement_along_one_axis_at_298_K_Å": {"Zn": 0.07, "Pt": 0.047, "Te": 0.049, "O": 0.077}, "rms_displacement_along_one_axis_at_0_K_Å": {"Zn": 0.039, "Pt": 0.024, "Te": 0.027, "O": 0.054}, "rms_displacement_by_axis_at_298_K_Å": {"Zn": {"c": 0.058, "perpendicular to c": 0.075}, "Pt": {"c": 0.044, "perpendicular to c": 0.048}, "Te": {"c": 0.045, "perpendicular to c": 0.051}, "O": {"c": 0.062, "perpendicular to c": 0.083}}}, "ground_state": {"method": "r²SCAN", "program": "dft", "energy_above_hull_meV_per_atom": 0, "magnetic_order": "none"}, "notes_on_the_results": {"notes": ["The zone's boundary is listed only where a wave doubles the cell. The softest mode there has 37% of its kinetic energy on Pt, 28% on Te, 19% on O and 16% on Zn, and moves the atoms mostly perpendicular to c.", "The remaining notes are on the crystal's structure and ground state.", "Learned potentials relaxed some other structures of this formula and put them higher, and DFT didn't calculate them, so one may still be lower."]}, "run_times": {"this_property": ["r²SCAN single point (18 atoms, 128 k-points): 27 s on 4 vCPUs (AMD EPYC).", "r²SCAN single point, 74 runs: from 7 s (18 atoms, 128 k-points) to 54 s (36 atoms, 64 k-points) on 16 vCPUs, summing to 29 min.", "r²SCAN DFPT permittivity and Born charges with their ground state (18 atoms, 128 k-points, further k-points of its own for the field's response): 58 s on 16 vCPUs (Intel Xeon).", "phonopy, phonon spectrum and thermal properties from given force constants (18 atoms): 4 s on 4 vCPUs (Intel Xeon).", "phonopy, phonon density of states from given force constants (18 atoms): 2 s on 4 vCPUs (Intel Xeon).", "phonopy, phonon dispersion from given force constants (18 atoms): 1 s on 4 vCPUs (Intel Xeon).", "Together these used 8.0 vCPU-hours."]}}